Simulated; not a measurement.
{"material": "amorphous Al₅₇Si₃₅Ti₈ oxide", "family": "silicate, aluminate and oxynitride glasses", "design": {"Al": 57, "Mg": 0, "Sr": 0, "La": 0, "Y": 0, "Sc": 0, "Ta": 0, "Ti": 8, "nitrogen": 0}, "nominal_atomic_percent": {"Al": 20.99, "Si": 12.89, "Ti": 2.95, "O": 63.17}, "method": "One small cell of this glass, which a learned potential quenched from the melt. r²SCAN in the DFT code relaxed the atoms without spin, in a cell whose volume the potential had set, and HSE06 was run on the result. A gap lies between a cell's highest filled and lowest empty levels at Γ, so tail and defect states count. The formation energy is from the elements' crystals and O₂ and N₂ molecules, with no correction. The quench is many orders of magnitude faster than any real melt's, and the glass has no hydrogen or pores, so a deposited film may be denser or lighter. This composition may crystallise or unmix when it is really melted.", "check_against_measurements": "None of these values has been checked against measurements.", "atoms_in_the_cell": {"Al": 18, "O": 51, "Si": 10, "Ti": 2}, "shows_crystalline_order": false, "formation_energy_ev_per_atom": -3.045, "r2scan_gap_ev": 3.228, "hse06_gap_ev": 4.682, "relaxation": {"converged": true, "steps": 4, "energy_change_ev": -0.082, "largest_force_left_ev_per_angstrom": 0.061}, "structure_from_the_learned_potential": {"cubic_cell_side_angstrom": 10.183, "positions_angstrom": {"Al": [[8.38, 6.238, 8.675], [0.548, 6.221, 3.81], [6.537, 8.295, 9.407], [8.865, 9.185, 7.512], [1.715, 3.393, 5.28], [7.938, 6.297, 1.688], [1.036, 2.667, 0.162], [1.929, 9.688, 7.453], [5.645, 6.398, 6.891], [9.45, 0.348, 0.905], [7.759, 1.616, 3.144], [7.101, 8.936, 2.323], [0.569, 5.439, 1.245], [7.161, 1.261, 8.976], [9.91, 1.822, 7.319], [3.058, 5.259, 3.565], [3.534, 7.291, 8.775], [9.077, 4.474, 6.073]], "O": [[4.17, 7.151, 7.207], [1.077, 7.83, 4.069], [4.412, 3.998, 3.449], [3.101, 3.113, 6.255], [9.568, 6.097, 2.387], [9.328, 2.334, 3.263], [1.897, 8.205, 8.583], [6.576, 2.667, 2.46], [7.498, 9.577, 8.597], [0.715, 1.384, 1.422], [8.512, 8.484, 5.994], [4.169, 1.639, 2.45], [5.631, 2.25, 6.603], [8.118, 1.552, 7.179], [6.761, 5.526, 2.74], [0.611, 0.181, 3.759], [7.202, 1.148, 4.726], [4.462, 3.762, 8.435], [0.748, 6.494, 10.101], [0.062, 9.141, 0.23], [4.318, 6.426, 3.94], [4.762, 8.55, 9.385], [4.845, 3.84, 0.887], [3.651, 5.867, 9.746], [2.512, 3.444, 10.172], [0.187, 2.623, 8.789], [8.57, 1.442, 10.064], [8.207, 5.477, 0.072], [6.717, 6.624, 5.463], [7.128, 3.099, 9.034], [10.119, 3.879, 0.784], [1.856, 5.616, 2.385], [0.167, 0.079, 7.515], [5.216, 4.798, 6.182], [7.635, 3.659, 5.541], [0.145, 3.119, 6.119], [5.497, 9.498, 2.443], [9.252, 6.032, 5.074], [5.553, 0.84, 9.538], [7.227, 7.856, 0.858], [3.461, 10.058, 0.77], [8.193, 0.128, 2.16], [1.696, 5.09, 4.767], [8.943, 4.85, 7.804], [3.025, 9.557, 3.302], [3.159, 0.32, 8.365], [9.439, 7.691, 8.424], [2.149, 9.523, 5.783], [6.768, 6.872, 8.273], [1.731, 2.572, 3.74], [7.856, 7.837, 3.464]], "Si": [[4.072, 0.022, 2.283], [5.031, 2.986, 2.25], [0.528, 7.928, 9.5], [0.582, 1.664, 3.111], [1.741, 9.267, 4.259], [4.211, 10.163, 9.521], [7.12, 2.165, 5.949], [8.134, 7.329, 4.972], [3.847, 4.262, 9.852], [4.536, 3.447, 6.868]], "Ti": [[5.717, 5.395, 4.157], [8.706, 3.615, 9.543]]}}, "structure_relaxed_by_dft": {"cubic_cell_side_angstrom": 10.183, "positions_angstrom": {"Al": [[8.391, 6.252, 8.663], [0.561, 6.22, 3.795], [6.526, 8.295, 9.41], [8.863, 9.2, 7.506], [1.734, 3.399, 5.279], [7.923, 6.286, 1.688], [1.024, 2.678, 0.172], [1.949, 9.673, 7.442], [5.644, 6.384, 6.897], [9.456, 0.353, 0.908], [7.759, 1.616, 3.153], [7.098, 8.94, 2.333], [0.566, 5.424, 1.239], [7.166, 1.258, 8.993], [9.911, 1.829, 7.323], [3.062, 5.254, 3.541], [3.549, 7.272, 8.772], [9.072, 4.462, 6.059]], "O": [[4.165, 7.129, 7.202], [1.082, 7.829, 4.048], [4.41, 4.004, 3.442], [3.111, 3.092, 6.257], [9.563, 6.09, 2.374], [9.321, 2.346, 3.276], [1.91, 8.2, 8.587], [6.575, 2.665, 2.464], [7.506, 9.578, 8.612], [0.712, 1.384, 1.425], [8.511, 8.483, 5.994], [4.159, 1.646, 2.44], [5.636, 2.236, 6.615], [8.121, 1.536, 7.191], [6.745, 5.549, 2.755], [0.597, 0.193, 3.776], [7.198, 1.125, 4.73], [4.46, 3.752, 8.447], [0.747, 6.486, 10.094], [0.063, 9.141, 0.226], [4.322, 6.418, 3.952], [4.756, 8.565, 9.371], [4.851, 3.838, 0.886], [3.656, 5.865, 9.763], [2.501, 3.456, 0.004], [0.166, 2.646, 8.788], [8.571, 1.461, 10.074], [8.209, 5.478, 0.056], [6.727, 6.604, 5.474], [7.139, 3.105, 9.055], [10.096, 3.868, 0.802], [1.854, 5.617, 2.376], [0.179, 0.091, 7.504], [5.217, 4.784, 6.188], [7.649, 3.623, 5.541], [0.15, 3.113, 6.112], [5.5, 9.521, 2.425], [9.256, 6.025, 5.066], [5.552, 0.854, 9.546], [7.228, 7.856, 0.861], [3.452, 10.079, 0.758], [8.195, 0.127, 2.158], [1.717, 5.099, 4.77], [8.927, 4.852, 7.792], [3.017, 9.557, 3.29], [3.154, 0.342, 8.353], [9.451, 7.703, 8.416], [2.153, 9.522, 5.775], [6.777, 6.885, 8.277], [1.723, 2.592, 3.735], [7.866, 7.839, 3.47]], "Si": [[4.062, 0.036, 2.273], [5.03, 2.983, 2.249], [0.537, 7.922, 9.5], [0.577, 1.674, 3.117], [1.732, 9.274, 4.243], [4.208, 10.181, 9.517], [7.118, 2.14, 5.951], [8.128, 7.322, 4.978], [3.849, 4.259, 9.86], [4.544, 3.435, 6.876]], "Ti": [[5.702, 5.373, 4.163], [8.698, 3.625, 9.544]]}}, "run_times": ["a learned potential's quench at 7 K/ps in LAMMPS, 4 melts to a run, 4 runs (399 to 402 atoms): 3,644 to 6,114 s each on 4 vCPUs (AMD EPYC).", "a learned potential's quench of 6 small cells in LAMMPS (79 atoms): 230 s on 4 vCPUs (AMD EPYC).", "r²SCAN relaxation, 6 runs (76 to 84 atoms): 15 to 84 s each on 16 vCPUs (AMD EPYC, Intel Xeon).", "r²SCAN single point, 6 runs (76 to 84 atoms): 7 to 9 s each on 16 vCPUs (AMD EPYC, Intel Xeon).", "HSE06 single point, 6 runs (76 to 84 atoms): 18 to 36 s each on 16 vCPUs (Intel Xeon)."]}